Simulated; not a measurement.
{"formula": "Sb4O7", "space_group": "P-1", "property": "effective masses", "method": {"name": "r²SCAN without spin–orbit coupling or phonons, as the bare bands' conductivity masses, averaged over each edge's carriers at 300 K", "program": "The DFT code and BoltzTraP2 26.3.1", "known_error": "In our tests against HSE06 with spin–orbit coupling, r²SCAN's mean masses were 8% off for the electrons of 12 semiconductors and 13% off for the holes of nine, which were mostly too light."}, "notes": ["A carrier's mass is the harmonic mean over directions.", "The distance to the next band is the least at one k-point, among the states within 0.1 eV of the edge.", "Spin–orbit coupling on its heavy atoms can change the masses markedly.", "Coordinates of k are in the reciprocal axes of the conventional cell.", "The remaining notes are on the crystal's structure and ground state.", "The gap in r²SCAN is typically 20 to 30% too narrow, by our tests."], "caution": "The crystal's structure or ground state is in some doubt; see the notes after the results.", "values": {"electron_mass_mₑ": 1.0, "electron_masses_by_direction_mₑ": {"at 19° from c": 0.8, "at 21° from [11−1]": 0.89, "at 15° from the normal to the bc plane": 1.6}, "electron_density_of_states_mass_mₑ": 1.5, "effective_density_of_conduction_states_at_300_K_per_cm3": 4.5e+19, "conduction_bottom_at": "near k = (0.14, 0.48, 0)", "distance_to_the_next_conduction_band_eV": 0.32, "hole_mass_mₑ": 2.6, "hole_masses_by_direction_mₑ": {"at 11° from [1−11]": 1.9, "at 13° from [11−1]": 2.7, "at 9° from [011]": 3.9}, "hole_density_of_states_mass_mₑ": 2.9, "effective_density_of_valence_states_at_300_K_per_cm3": 1.3e+20, "valence_top_at": "zone-boundary point k = (0.5, 0, −0.5)", "distance_to_the_next_valence_band_eV": 0.13}, "structure": {"cell": {"a": 6.633, "b": 7.424, "c": 7.396, "alpha": 68.09, "beta": 85.11, "gamma": 75.57}, "sites": [["Sb", "1a", 0, 0, 0], ["Sb", "1b", 0, 0, 0.5], ["Sb", "2i", 0.2444, 0.5354, 0.399], ["Sb", "2i", 0.2859, 0.5561, 0.8592], ["Sb", "2i", 0.4546, 0.0291, 0.2385], ["O", "2i", 0.0992, 0.712, 0.1505], ["O", "2i", 0.1133, 0.9416, 0.764], ["O", "2i", 0.2098, 0.7478, 0.5179], ["O", "2i", 0.2075, 0.1485, 0.3697], ["O", "2i", 0.2809, 0.0475, 0.0238], ["O", "2i", 0.4812, 0.3236, 0.1151], ["O", "2i", 0.4814, 0.4138, 0.7051]], "relaxed_in": "r²SCAN", "starting_structure": "a guess, made by putting other elements into another crystal's structure, and relaxing or resizing it with learned potentials"}, "ground_state": {"method": "r²SCAN", "program": "dft", "energy_above_hull_meV_per_atom": 44, "magnetic_order": "none"}, "notes_on_the_results": {"notes": ["The remaining notes are on the crystal's structure and ground state.", "Learned potentials relaxed some other structures of this formula and put them higher, and DFT didn't calculate them, so one may still be lower."]}, "run_times": {"this_property": ["r²SCAN single point with band energies, 5 runs (22 atoms, 36 k-points): from 19 s (bands at 251 k-points) to 29 s (bands at 320 k-points) on 16 vCPUs, summing to 2.0 min.", "r²SCAN single point with band energies (22 atoms, 36 k-points, bands at 1 k-point): 25 s on 4 vCPUs (AMD EPYC).", "BoltzTraP2, band interpolation and Boltzmann transport (22 atoms, 5 bands, 584 irreducible k-points): 7 s on 4 vCPUs (AMD EPYC).", "Together these used 35 vCPU-minutes."]}}